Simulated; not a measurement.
{"formula": "Ba9SrTi10O30", "space_group": "P4", "property": "the electronic and static permittivities, Born charges and optical vibrations at Γ", "method": {"name": "the dielectric response, starting from the crystal as relaxed in HSEsol", "program": "our DFT code", "run_in": "HSEsol", "by_quantity": ["birefringence: HSEsol, of the electrons alone, at long wavelengths; in size", "refractive index: HSEsol, of the electrons alone, at long wavelengths"], "in_general": "Perturbation theory gives the electronic permittivity and, except in most magnets, the Born charges. Where it can't take the ground state's functional, another stands in. Harmonic vibrations give the ions' part. Against measurements, r²SCAN's electronic permittivity was typically 5% off (HSE06's 2%), at worst 31% high or 66% low, and the top frequency 3%. Across 120 crystals, r²SCAN's static permittivity was typically 4% off below 20, and 21% above. Our DFT code gives the electrons' response and force constants. A repeat uses VASP. Our own scripts take slopes where runs give only forces or Berry phases, impose symmetry and sum rules, find the modes, and apply Gonze and Lee's formulas.", "caveats": ["Our DFT code calculated the response to a field and the vibrations at Γ by perturbation theory in HSEsol, for the relaxed crystal. The force constants come from a coarser k-mesh than usual, and are corrected by the change that r²SCAN shows between the two. The field's k-mesh was a little too coarse. So the response is corrected by two thirds of the change that r²SCAN shows from that mesh to a converged one, since HSE06's electronic permittivity changed by about that share in our tests.", "But for a few atoms, the crystal's cell is nearly 10 copies of a smaller one. The smaller cell's bands and phonon branches are folded into this one's zone, so a gap may be direct, or a state or mode lie at Γ, only by that folding.", "The real crystal has Ba and Sr at random. This is an ordered model of it, in a supercell of ten formula units."]}, "notes": ["But for a few atoms, the crystal's cell is nearly 10 copies of a smaller one. The smaller cell's bands and phonon branches are folded into this one's zone, so a gap may be direct, or a state or mode lie at Γ, only by that folding."], "caution": "Some of these results are doubtful; see the notes after them.", "values": {"electronic_permittivity": 5.12, "static_permittivity": null, "refractive_index": 2.263, "birefringence": 0.082, "lowest_optical_vibration_at_Γ_in_cm⁻¹": -102, "highest_vibration_at_Γ_without_the_longitudinal_shift_in_cm⁻¹": 809, "highest_vibration_at_Γ_with_the_longitudinal_shift_in_cm⁻¹": 809}, "structure": {"cell": {"a": 8.776, "c": 8.021}, "sites": [["Ba", "1a", 0, 0, 0], ["Ba", "4d", 0.1995, 0.4007, -0.0005], ["Ba", "4d", 0.1997, 0.4004, 0.4999], ["Sr", "1a", 0, 0, 0.4934], ["Ti", "1b", 0.5, 0.5, 0.2421], ["Ti", "1b", 0.5, 0.5, 0.7416], ["Ti", "4d", 0.0998, 0.7012, 0.2432], ["Ti", "4d", 0.0994, 0.702, 0.7403], ["O", "1b", 0.5, 0.5, 0.0146], ["O", "1b", 0.5, 0.5, 0.5145], ["O", "2c", 0, 0.5, 0.2596], ["O", "2c", 0, 0.5, 0.7565], ["O", "4d", 0.0986, 0.1976, 0.2621], ["O", "4d", 0.0991, 0.1987, 0.7571], ["O", "4d", 0.0996, 0.7012, 0.0156], ["O", "4d", 0.0989, 0.7046, 0.5137], ["O", "4d", 0.3003, 0.6011, 0.2589], ["O", "4d", 0.3, 0.601, 0.7578]], "relaxed_in": "HSEsol", "starting_structure": "a guess, made by putting Sr on some of the Ba sites of a supercell of BaTiO3"}, "notes_on_the_results": {"notes": ["Our DFT code calculated the response to a field and the vibrations at Γ by perturbation theory in HSEsol, for the relaxed crystal. The force constants come from a coarser k-mesh than usual, and are corrected by the change that r²SCAN shows between the two. The field's k-mesh was a little too coarse. So the response is corrected by two thirds of the change that r²SCAN shows from that mesh to a converged one, since HSE06's electronic permittivity changed by about that share in our tests. Uncorrected, its mean is 5.08.", "Electronic permittivity ε∞, with the ions held: 5.24 in the plane of a and b and 4.88 along c, with a mean of 5.12. Well below the gap and above the vibrations, the mean gives a refractive index of 2.263, and the birefringence is 0.082, with the lower index for a field along c.", "Born charges in e, as means over directions, with their range over an element's sites: Ba +2.76 to +2.77, Sr +2.58, Ti +6.31 to +6.34, O −3.12 to −2.85.", "The static permittivity is too unsure to count as a result. A vibration at Γ is imaginary, at 102i cm⁻¹, so in HSEsol the crystal would distort, unless zero-point motion or heat holds it. The ions' response holds only at a minimum. From the electrons and the real vibrations alone, the static permittivity would be 8.23 in the plane of a and b and 26.8 along c, with a mean of 14.4.", "Optical vibrations at Γ, without the longitudinal shift, run from 102i to 809 cm⁻¹, and number 147. Other imaginary ones lie at 66i cm⁻¹. The lowest one's kinetic energy is 55% O and 45% Ti, and the highest one's 93% O. With the field that a long polar wave brings, the polar vibrations reach 804 cm⁻¹ at most, so the highest frequency is still the 809 of one that isn't polar.", "By site, the lowest vibration's kinetic energy is 18% Ti4, 17% Ti3 and 10% O10."], "on_the_method": {"caveats": ["The static permittivity is too unsure to count as a result. A vibration at Γ is imaginary, at 102i cm⁻¹, so in HSEsol the crystal would distort, unless zero-point motion or heat holds it.", "Other imaginary ones lie at 66i cm⁻¹."]}}, "run_times": {"this_calculation": ["Our DFT code, HSEsol DFPT Γ-point phonons with their ground state (50 atoms, 8 k-points): 2.4 h on 32 vCPUs (AMD EPYC).", "Our DFT code, r²SCAN DFPT Γ-point phonons with their ground state, 2 runs (50 atoms): 31 min (8 k-points) and 2.5 h (36 k-points) on 16 vCPUs (AMD EPYC).", "Our DFT code, HSEsol single point (50 atoms, 8 k-points): 2.6 min on 16 vCPUs (AMD EPYC).", "Our DFT code, HSEsol DFPT permittivity and Born charges with their ground state (50 atoms, 8 k-points): 14 min on 32 vCPUs (AMD EPYC).", "Our DFT code, r²SCAN DFPT permittivity and Born charges with their ground state, 2 runs (50 atoms): 2.0 min (8 k-points) and 9.2 min (36 k-points, 4×4×4 k-mesh for the field's response in a reduced basis) on 16 vCPUs (AMD EPYC).", "Together these used 136 vCPU-hours."]}}